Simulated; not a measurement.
{"series": "Adsorption of SiCl4 on NHx-ended nitrides, beyond DFT", "what_changes": "the nitride", "about": "These values are gathered from the members' own records, and the series may have further members that aren't given here. A pair of members is compared in the methods that have both. The methods disagree on it if two put it in opposite orders, each by more than any stated margin, and it's otherwise too close to tell if one is within that margin. Signs are counted likewise. A percentage is null where the mean size is within the margin. Agreement between methods doesn't show that they're right.", "quantities": [{"quantity": "adsorption energy, in eV", "methods_and_checks": ["Plane-wave PAW DFT, with one adsorbate in a periodic slab's cell. A learned potential proposed the poses, r²SCAN+rVV10 relaxed the best, and the other functionals took its lowest structure, which they relaxed again on metals and left as it was elsewhere, so another form may be lower in them. Each value is for the lowest structure found in which the adsorbate stays whole, counted from the clean slab and the free adsorbate, and is negative for binding. A member that reacted in every start, or in effect in its lowest structure, is missing. Reactions weren't searched for and no barrier was calculated, so a member with no remark on a lower product may be only metastable too. Members can also differ in their cell, as each one's coverage shows, and unlike surfaces in their slab's thickness and in how fully they're ended. The methods beyond DFT are single points on r²SCAN+rVV10's structures. The RPA takes the whole slab and PBEsol's orbitals, and rSE adds renormalised single excitations. A CCSD(T)-corrected value is RPA+rSE's on the slab, or failing that r²SCAN+rVV10's, plus CCSD(T)'s difference from it on a capped cluster."], "members": [{"member": "AlN(0001), with NH₂ on three in four of the top Al atoms and NH₃ on the rest", "note": "1.0 per nm²; no bond to the surface; the search also met a lower product of a reaction, at -1.38 eV in r²SCAN+rVV10; in r²SCAN+rVV10 its class is unchecked against measurements; in RPA+rSE its class is unchecked against measurements", "RPA+rSE": -0.35, "RPA": -0.26, "r²SCAN+rVV10": -0.4, "rev-vdW-DF2": -0.35, "RPBE-D3": -0.39, "HSE06-D3": -0.47, "ωB97M-V": -0.44}, {"member": "β-Si₃N₄(0001) with 6.0 NH₂ and 6.0 NH per nm²", "note": "0.7 per nm²; Si bonded to the surface's N at 1.72 Å, hydrogen-bonded, with 1 N–H bond of the slab opened; in r²SCAN+rVV10 its class is unchecked against measurements; in CCSD(T) its class is unchecked against measurements", "CCSD(T)-corrected": -0.48, "RPA+rSE": -0.53, "RPA": -0.31, "r²SCAN+rVV10": -0.6, "rev-vdW-DF2": -0.52, "RPBE-D3": -0.49, "HSE06-D3": -0.82, "ωB97M-V": -0.63}, {"member": "TiN(111), with a full layer of NH in the places of the next N", "note": "1.1 per nm²; no bond to the surface; in r²SCAN+rVV10 its class is unchecked against measurements; in RPA its class is unchecked against measurements", "RPA": -0.32, "r²SCAN+rVV10": -0.4, "rev-vdW-DF2": -0.35, "vdW-DF2": -0.4}, {"member": "GaN(0001), with NH₂ on three in four of the top Ga atoms and NH₃ on the rest", "note": "1.0 per nm²; no bond to the surface; the search also met a lower product of a reaction, at -1.59 eV in r²SCAN+rVV10; in r²SCAN+rVV10 its class is unchecked against measurements; in RPA+rSE its class is unchecked against measurements", "RPA+rSE": -0.36, "RPA": -0.28, "r²SCAN+rVV10": -0.41, "rev-vdW-DF2": -0.34, "RPBE-D3": -0.37, "HSE06-D3": -0.47, "ωB97M-V": -0.45}, {"member": "θ-TaN(0001), with a full layer of NH in the places of the next N", "note": "1.1 per nm²; no bond to the surface; in r²SCAN+rVV10 its class is unchecked against measurements; in RPA its class is unchecked against measurements", "RPA": -0.33, "r²SCAN+rVV10": -0.42, "rev-vdW-DF2": -0.36, "vdW-DF2": -0.4}], "agreement": {"margin": 0.05, "all methods": {"on_each_member's_sign": {"agree": 5, "disagree": 0}, "on_each_pair's_order": {"agree": 0, "disagree": 0, "too_close_to_tell": 10}}, "r²SCAN+rVV10 against RPA": {"on_each_member's_sign": {"agree": 5, "disagree": 0}, "on_each_pair's_order": {"agree": 0, "disagree": 0, "too_close_to_tell": 10}, "mean_difference": -0.146, "mean_absolute_difference_as_percent_of_the_mean_size": 48.7, "mean_absolute_difference_in_changes_between_members_as_percent_of_their_mean_size": null}, "rev-vdW-DF2 against RPA": {"on_each_member's_sign": {"agree": 5, "disagree": 0}, "on_each_pair's_order": {"agree": 0, "disagree": 0, "too_close_to_tell": 10}, "mean_difference": -0.084, "mean_absolute_difference_as_percent_of_the_mean_size": 28.0, "mean_absolute_difference_in_changes_between_members_as_percent_of_their_mean_size": null}, "RPA+rSE against RPA": {"on_each_member's_sign": {"agree": 3, "disagree": 0}, "on_each_pair's_order": {"agree": 0, "disagree": 0, "too_close_to_tell": 3}, "mean_difference": -0.13, "mean_absolute_difference_as_percent_of_the_mean_size": 45.9, "mean_absolute_difference_in_changes_between_members_as_percent_of_their_mean_size": null}, "RPBE-D3 against RPA": {"on_each_member's_sign": {"agree": 3, "disagree": 0}, "on_each_pair's_order": {"agree": 0, "disagree": 0, "too_close_to_tell": 3}, "mean_difference": -0.133, "mean_absolute_difference_as_percent_of_the_mean_size": 47.1, "mean_absolute_difference_in_changes_between_members_as_percent_of_their_mean_size": null}, "HSE06-D3 against RPA": {"on_each_member's_sign": {"agree": 3, "disagree": 0}, "on_each_pair's_order": {"agree": 0, "disagree": 0, "too_close_to_tell": 3}, "mean_difference": -0.303, "mean_absolute_difference_as_percent_of_the_mean_size": 107.1, "mean_absolute_difference_in_changes_between_members_as_percent_of_their_mean_size": null}, "ωB97M-V against RPA": {"on_each_member's_sign": {"agree": 3, "disagree": 0}, "on_each_pair's_order": {"agree": 0, "disagree": 0, "too_close_to_tell": 3}, "mean_difference": -0.223, "mean_absolute_difference_as_percent_of_the_mean_size": 78.8, "mean_absolute_difference_in_changes_between_members_as_percent_of_their_mean_size": null}, "vdW-DF2 against RPA": {"on_each_member's_sign": {"agree": 2, "disagree": 0}, "on_each_pair's_order": {"agree": 0, "disagree": 0, "too_close_to_tell": 1}, "mean_difference": -0.075, "mean_absolute_difference_as_percent_of_the_mean_size": 23.1, "mean_absolute_difference_in_changes_between_members_as_percent_of_their_mean_size": null}}}]}